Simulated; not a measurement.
{"subject": "Diffusion of Ir's own atoms along the coincidence interface of Ir(111) with N-terminated WC-type TaN(0001)", "series": ["Solutes and the host's own atoms diffusing along the coincidence interface of Ir(111) with N-terminated WC-type TaN(0001), in which the moving element changes", "Diffusion of the host's own atoms along interfaces of Ir (fcc), in which the liner or cap changes"], "method": "Plane-wave PAW r²SCAN, at a cutoff of 570 eV, with no spin–orbit coupling, zero-point energy, tunnelling or entropy. The periodic cell has 184 sites and one defect, 10.9 Å from its images. Its size is fixed, as are the atoms at its second interface, 12.8 Å away through the Ir and 10.0 Å on the other side. The perfect crystal's cell has 108 sites, and meshes that are about as dense. A learned potential proposed the defect's forms and the hops between them, some of several atoms at once, from 4.5 Å into the Ir, where heights are negative, to 1.0 Å beyond the interface. An optimiser of ours then relaxed on r²SCAN's forces the forms that might be lowest, and the forms and saddles of the lowest routes, aiming at 0.03 eV/Å, on 4 k-points and with a Gaussian smearing of 0.25 eV. Those runs had no spin. Hops in which atoms pass from site to site in a ring round the cell were left out. Each relaxed hop was traced from end to end, in steps that move no atom by more than about 1 Å, so a short one may have no points but its ends and its top. No frequencies were calculated. Each energy is a single point on 25 k-points, with a search for lower electronic states, extrapolated from a smearing of 0.15 eV. There the program solves a few k-points and interpolates to the rest, and the search's trials take a coarser mesh. The other methods are such single points on r²SCAN's deciding structures, on 25 k-points, scaled to their own volume of Ir: PBEsol (480 eV, lengths × 0.9959) and RPBE (480 eV, lengths × 1.011). Lengths, charges and moments are r²SCAN's. A route is a chain of hops that carries the defect on without end, at least partly along the named direction, and its migration barrier is its highest point over that defect's lowest form. An activation energy adds the cost of forming that defect, with the host's atoms taken from or given to the perfect crystal.", "known_errors": "In random cases without a gap, a second search, twice as hard and on another potential, changed the easiest direction's value by 0.03 eV on average (2% of the mean value), and by over 0.1 eV in 4 of 32, and the other direction's by 0.02 eV on average (1% of the mean value), and by over 0.1 eV in 3 of 32. In tests, mostly of metals' grain boundaries, a new search in a cell of about twice the area changed the easiest direction's value by 0.15 eV on average (8% of the mean value), and by over 0.1 eV in 7 of 12, and the other direction's by 0.13 eV on average (6% of the mean value), and by over 0.1 eV in 3 of 11. One ordered boundary or interface at 0 K isn't a real one, which is more disordered and has many routes.", "lab_check": "This sort missed its lab check, of activation energies along wires' interfaces. Differences between liners or caps were off by 0.39 eV, or 128% of their measured size. Real liners and caps are often amorphous, and ours are crystals.", "clean_interface": {"method": "r²SCAN", "surface_cells_of_wire_and_partner": [16, 13], "angle_between_their_shortest_lattice_vectors_deg": 13.9, "wire_strain_percent": 0, "partner_principal_strains_percent": [2.7, 2.7], "wire_thickness_A": 12.8, "partner_thickness_A": 10.0, "wire_atoms_in_a_full_layer": 16, "wire_atoms_added_at_the_interface": -3, "wires_outer_layers": [{"atoms": 13, "spacing_from_the_partners_first_layer_A": 1.84}], "pairs_across_the_interface": {"Ir-N": {"shortest_A": 1.97, "within_2.54_A": {"pairs_per_nm2": 12.7, "mean_A": 1.99}}, "Ir-Ta": {"shortest_A": 3.02, "within_3.73_A": {"pairs_per_nm2": 28.3, "mean_A": 3.42}}}, "work_of_separation_J_m2": 2.95, "parted_face": "The faces keep the interface's own arrangement or number of atoms, so they aren't both perfect.", "work_of_adhesion_against_a_perfect_face_J_m2": 2.29, "work_of_parting_one_layer_within_the_wire_J_m2": 4.73, "found_by": "learned potentials' searches over translations and the number of the wire's atoms, with the lowest forms relaxed in r²SCAN. The orientation and termination were chosen, and the interface was kept sharp."}, "in_the_perfect_crystal": [{"defect": "the Ir vacancy", "searched": {"PET-MAD": {"starts": 5, "forms": 1, "paths": 1}, "r²SCAN": {"forms": 1, "paths": 1}}, "forms": [{"form": "A", "emptiest_Ir_site_before_it_was_emptied": {"neighbours_A": {"Ir": [2.72, 2.72, 2.72, 2.72, 2.72, 2.72, 2.72, 2.72, 2.72, 2.72, 2.72, 2.72]}, "next_atom_beyond_those_A": 3.84, "Voronoi_volume_A3": 14.2}, "nearest_atom_to_that_site_now_A": 2.68, "over_the_lowest_form_eV": {"r²SCAN": 0.0}}], "formation_energy_eV": {"r²SCAN": 1.67, "PBEsol": 1.91, "RPBE": 1.58}, "main_hops": [{"hop": 1, "between_forms": ["A", "A"], "atoms_that_move_A": [["Ir", 2.64]], "Ir_at_the_top": {"neighbours_A": {"Ir": [2.49, 2.49, 2.49, 2.49, 2.9, 2.9, 2.9, 2.91]}, "next_atom_beyond_those_A": 3.6, "Voronoi_volume_A3": 17.7, "Bader_charge_e": 0.09}, "top_over_its_two_ends_eV": {"r²SCAN": [2.66, 2.66]}, "top_over_the_lowest_form_eV": {"r²SCAN": 2.66}}], "lowest_route_in_any_direction": {"hops_in_a_repeat": 1, "repeat_A": 2.72, "highest_hop": 1, "migration_barrier_eV": {"r²SCAN": 2.66, "PBEsol": 2.8, "RPBE": 2.49}}}, {"defect": "the Ir interstitial", "searched": {"PET-MAD": {"starts": 36, "forms": 2, "paths": 62}, "r²SCAN": {"forms": 2, "paths": 1}}, "forms": [{"form": "A", "Ir_atom_farthest_off_a_site": {"neighbours_A": {"Ir": [2.2, 2.39, 2.39, 2.4, 2.4, 2.76, 2.89, 2.91, 2.91, 2.93]}, "next_atom_beyond_those_A": 3.8, "Voronoi_volume_A3": 12.7, "from_the_nearest_Ir_site_A": 1.1, "Bader_charge_e": -0.03}, "host_atoms_well_off_their_sites": 2, "over_the_lowest_form_eV": {"r²SCAN": 0.0}}, {"form": "B", "Ir_atom_farthest_off_a_site": {"neighbours_A": {"Ir": [2.22, 2.22, 2.22, 2.22]}, "next_atom_beyond_those_A": 3.19, "Voronoi_volume_A3": 13.6, "from_the_nearest_Ir_site_A": 1.66, "Bader_charge_e": 0.2}, "host_atoms_well_off_their_sites": 1, "over_the_lowest_form_eV": {"r²SCAN": 1.78}}], "formation_energy_eV": {"r²SCAN": 9.38, "PBEsol": 9.79, "RPBE": 8.62}, "main_hops": [{"hop": 1, "between_forms": ["A", "A"], "atoms_that_move_A": [["Ir", 1.17], ["Ir", 0.82], ["Ir", 0.81]], "Ir_at_the_top": {"neighbours_A": {"Ir": [2.23, 2.32, 2.36, 2.36, 2.41, 2.56]}, "next_atom_beyond_those_A": 2.98, "Voronoi_volume_A3": 12.6, "Bader_charge_e": 0.02}, "top_over_its_two_ends_eV": {"r²SCAN": [0.09, 0.09]}, "top_over_the_lowest_form_eV": {"r²SCAN": 0.09}}], "lowest_route_in_any_direction": {"hops_in_a_repeat": 2, "repeat_A": 3.84, "highest_hop": 1, "migration_barrier_eV": {"r²SCAN": 0.09, "PBEsol": 0.12, "RPBE": 0.1}}}], "at_the_interface": [{"defect": "the Ir vacancy", "searched": {"PET-MAD": {"starts": 61, "forms": 80, "paths": 915}, "r²SCAN": {"forms": 14, "paths": 10, "further_tops_looked_at": 5}}, "forms": [{"form": "A", "emptiest_Ir_site_before_it_was_emptied": {"height_A": -0.9, "neighbours_A": {"N": [2.02]}, "next_atom_beyond_those_A": 2.53, "Voronoi_volume_A3": 15.9}, "nearest_atom_to_that_site_now_A": 2.17, "over_the_lowest_form_eV": {"r²SCAN": 0.0}}, {"form": "B", "emptiest_Ir_site_before_it_was_emptied": {"height_A": -0.88, "neighbours_A": {"N": [2.0]}, "next_atom_beyond_those_A": 2.62, "Voronoi_volume_A3": 15.0}, "nearest_atom_to_that_site_now_A": 2.07, "over_the_lowest_form_eV": {"r²SCAN": 0.18}}, {"form": "C", "emptiest_Ir_site_before_it_was_emptied": {"height_A": -0.92, "neighbours_A": {"N": [1.98]}, "next_atom_beyond_those_A": 2.57, "Voronoi_volume_A3": 14.3}, "nearest_atom_to_that_site_now_A": 1.97, "over_the_lowest_form_eV": {"r²SCAN": 0.22}}, {"form": "D", "emptiest_Ir_site_before_it_was_emptied": {"height_A": -0.88, "neighbours_A": {"N": [2.0]}, "next_atom_beyond_those_A": 2.62, "Voronoi_volume_A3": 15.0}, "nearest_atom_to_that_site_now_A": 2.03, "host_atoms_well_off_their_sites": 1, "over_the_lowest_form_eV": {"r²SCAN": 0.26}}, {"form": "E", "emptiest_Ir_site_before_it_was_emptied": {"height_A": -0.9, "neighbours_A": {"N": [2.02]}, "next_atom_beyond_those_A": 2.53, "Voronoi_volume_A3": 15.9}, "nearest_atom_to_that_site_now_A": 2.13, "host_atoms_well_off_their_sites": 1, "over_the_lowest_form_eV": {"r²SCAN": 0.48}}, {"form": "F", "emptiest_Ir_site_before_it_was_emptied": {"height_A": -0.92, "neighbours_A": {"N": [1.99]}, "next_atom_beyond_those_A": 2.62, "Voronoi_volume_A3": 15.2}, "nearest_atom_to_that_site_now_A": 2.06, "host_atoms_well_off_their_sites": 1, "over_the_lowest_form_eV": {"r²SCAN": 0.49}}, {"form": "G", "emptiest_Ir_site_before_it_was_emptied": {"height_A": -0.89, "neighbours_A": {"N": [1.99]}, "next_atom_beyond_those_A": 2.63, "Voronoi_volume_A3": 14.0}, "nearest_atom_to_that_site_now_A": 2.0, "over_the_lowest_form_eV": {"r²SCAN": 0.55}}, {"form": "H", "emptiest_Ir_site_before_it_was_emptied": {"height_A": -0.88, "neighbours_A": {"N": [2.0]}, "next_atom_beyond_those_A": 2.62, "Voronoi_volume_A3": 15.0}, "nearest_atom_to_that_site_now_A": 2.04, "host_atoms_well_off_their_sites": 1, "over_the_lowest_form_eV": {"r²SCAN": 0.57}}, {"form": "I", "emptiest_Ir_site_before_it_was_emptied": {"height_A": -0.89, "neighbours_A": {"N": [1.99]}, "next_atom_beyond_those_A": 2.63, "Voronoi_volume_A3": 14.0}, "nearest_atom_to_that_site_now_A": 2.01, "host_atoms_well_off_their_sites": 1, "over_the_lowest_form_eV": {"r²SCAN": 0.83}}, {"form": "J", "emptiest_Ir_site_before_it_was_emptied": {"height_A": -0.88, "neighbours_A": {"N": [2.0]}, "next_atom_beyond_those_A": 2.62, "Voronoi_volume_A3": 15.0}, "nearest_atom_to_that_site_now_A": 2.04, "host_atoms_well_off_their_sites": 3, "over_the_lowest_form_eV": {"r²SCAN": 1.48}}, {"form": "K", "emptiest_Ir_site_before_it_was_emptied": {"height_A": -0.88, "neighbours_A": {"N": [2.0]}, "next_atom_beyond_those_A": 2.62, "Voronoi_volume_A3": 15.0}, "nearest_atom_to_that_site_now_A": 1.56, "host_atoms_well_off_their_sites": 2, "over_the_lowest_form_eV": {"r²SCAN": 1.6}}], "formation_energy_eV": {"r²SCAN": 0.71, "PBEsol": 0.9, "RPBE": 0.41}, "main_hops": [{"hop": 1, "between_forms": ["H", "B"], "atoms_that_move_A": [["Ir", 2.16]], "Ir_at_the_top": {"height_A": -0.87, "neighbours_A": {"N": [1.9]}, "next_atom_beyond_those_A": 2.4, "Voronoi_volume_A3": 18.2, "Bader_charge_e": 0.35}, "top_over_its_two_ends_eV": {"r²SCAN": [0.8, 1.18]}, "top_over_the_lowest_form_eV": {"r²SCAN": 1.37}}, {"hop": 2, "between_forms": ["I", "K"], "atoms_that_move_A": [["Ir", 1.54], ["Ir", 1.44], ["Ir", 0.85]], "Ir_at_the_top": {"height_A": -0.93, "neighbours_A": {"N": [1.93]}, "next_atom_beyond_those_A": 2.55, "Voronoi_volume_A3": 16.9, "Bader_charge_e": 0.31}, "top": "Its higher end, as no barrier was found between the two.", "top_over_its_two_ends_eV": {"r²SCAN": [0.77, 0.0]}, "top_over_the_lowest_form_eV": {"r²SCAN": 1.6}}, {"hop": 3, "between_forms": ["J", "K"], "atoms_that_move_A": [["Ir", 0.93]], "Ir_at_the_top": {"height_A": -0.84, "neighbours_A": {"N": [1.89]}, "next_atom_beyond_those_A": 2.44, "Voronoi_volume_A3": 16.7, "Bader_charge_e": 0.33}, "top_over_its_two_ends_eV": {"r²SCAN": [0.3, 0.18]}, "top_over_the_lowest_form_eV": {"r²SCAN": 1.77}}, {"hop": 4, "between_forms": ["J", "D"], "atoms_that_move_A": [["Ir", 1.69], ["Ir", 1.18], ["Ir", 0.97]], "Ir_at_the_top": {"height_A": -0.98, "neighbours_A": {"N": [1.93]}, "next_atom_beyond_those_A": 2.55, "Voronoi_volume_A3": 16.8, "Bader_charge_e": 0.26}, "top_over_its_two_ends_eV": {"r²SCAN": [0.3, 1.51]}, "top_over_the_lowest_form_eV": {"r²SCAN": 1.77}}], "lowest_route_along_[-101]": {"hops_in_a_repeat": 9, "repeat_A": {"[-101]": 5.44, "[1-21]": 9.42}, "highest_hop": 4, "migration_barrier_eV": {"r²SCAN": 1.77, "PBEsol": 1.95, "RPBE": 1.77}}, "lowest_route_along_[1-21]": {"hops_in_a_repeat": 9, "repeat_A": {"[-101]": 5.44, "[1-21]": 9.42}, "highest_hop": 4, "migration_barrier_eV": {"r²SCAN": 1.77, "PBEsol": 1.95, "RPBE": 1.77}}}, {"defect": "the Ir interstitial", "searched": {"PET-MAD": {"starts": 284, "forms": 58, "paths": 1061}, "r²SCAN": {"forms": 13, "paths": 7, "further_tops_looked_at": 5}}, "forms": [{"form": "A", "Ir_atom_farthest_off_a_site": {"height_A": -0.95, "neighbours_A": {"N": [2.2, 2.59], "Ir": [2.6, 2.61, 2.62, 2.66, 2.69, 2.7, 2.75, 2.84]}, "next_atom_beyond_those_A": 3.13, "Voronoi_volume_A3": 14.0, "from_the_nearest_Ir_site_A": 2.37, "Bader_charge_e": 0.2}, "host_atoms_well_off_their_sites": 1, "over_the_lowest_form_eV": {"r²SCAN": 0.0}}, {"form": "B", "Ir_atom_farthest_off_a_site": {"height_A": -0.96, "neighbours_A": {"N": [2.45, 2.54, 2.77], "Ir": [2.59, 2.6, 2.61, 2.63, 2.66, 2.67, 2.86, 2.86], "Ta": [3.0]}, "next_atom_beyond_those_A": 3.75, "Voronoi_volume_A3": 14.1, "from_the_nearest_Ir_site_A": 2.41, "Bader_charge_e": 0.14}, "host_atoms_well_off_their_sites": 2, "over_the_lowest_form_eV": {"r²SCAN": 0.12}}, {"form": "C", "Ir_atom_farthest_off_a_site": {"height_A": -0.96, "neighbours_A": {"N": [2.46, 2.54, 2.77], "Ir": [2.59, 2.6, 2.61, 2.63, 2.66, 2.67, 2.86, 2.86], "Ta": [3.0]}, "next_atom_beyond_those_A": 3.75, "Voronoi_volume_A3": 14.1, "from_the_nearest_Ir_site_A": 2.42, "Bader_charge_e": 0.14}, "host_atoms_well_off_their_sites": 2, "over_the_lowest_form_eV": {"r²SCAN": 0.12}}, {"form": "D", "Ir_atom_farthest_off_a_site": {"height_A": -0.97, "neighbours_A": {"N": [2.23, 2.61, 2.98], "Ir": [2.56, 2.6, 2.66, 2.66, 2.67, 2.68, 2.77, 2.96]}, "next_atom_beyond_those_A": 3.31, "Voronoi_volume_A3": 14.2, "from_the_nearest_Ir_site_A": 2.35, "Bader_charge_e": 0.21}, "host_atoms_well_off_their_sites": 1, "over_the_lowest_form_eV": {"r²SCAN": 0.16}}, {"form": "E", "Ir_atom_farthest_off_a_site": {"height_A": -0.92, "neighbours_A": {"N": [2.11]}, "next_atom_beyond_those_A": 2.58, "Voronoi_volume_A3": 14.0, "from_the_nearest_Ir_site_A": 2.28, "Bader_charge_e": 0.25}, "host_atoms_well_off_their_sites": 2, "over_the_lowest_form_eV": {"r²SCAN": 0.18}}, {"form": "F", "Ir_atom_farthest_off_a_site": {"height_A": -0.99, "neighbours_A": {"N": [2.58, 2.58, 2.7], "Ir": [2.58, 2.59, 2.6, 2.63, 2.64, 2.66, 2.85, 2.87, 2.88], "Ta": [3.04]}, "next_atom_beyond_those_A": 3.75, "Voronoi_volume_A3": 13.6, "from_the_nearest_Ir_site_A": 2.47, "Bader_charge_e": 0.11}, "host_atoms_well_off_their_sites": 1, "over_the_lowest_form_eV": {"r²SCAN": 0.19}}, {"form": "G", "Ir_atom_farthest_off_a_site": {"height_A": -0.92, "neighbours_A": {"N": [2.28, 2.4], "Ir": [2.57, 2.61, 2.63, 2.63, 2.65, 2.8, 2.82]}, "next_atom_beyond_those_A": 3.11, "Voronoi_volume_A3": 14.3, "from_the_nearest_Ir_site_A": 2.29, "Bader_charge_e": 0.24}, "host_atoms_well_off_their_sites": 2, "over_the_lowest_form_eV": {"r²SCAN": 0.24}}, {"form": "H", "Ir_atom_farthest_off_a_site": {"height_A": -1.0, "neighbours_A": {"N": [2.58, 2.61, 2.67], "Ir": [2.59, 2.59, 2.59, 2.64, 2.64, 2.65, 2.84, 2.87, 2.9], "Ta": [3.04]}, "next_atom_beyond_those_A": 3.77, "Voronoi_volume_A3": 13.6, "from_the_nearest_Ir_site_A": 2.47, "Bader_charge_e": 0.1}, "host_atoms_well_off_their_sites": 2, "over_the_lowest_form_eV": {"r²SCAN": 0.34}}, {"form": "I", "Ir_atom_farthest_off_a_site": {"height_A": -0.94, "neighbours_A": {"N": [2.15, 2.63, 2.89], "Ir": [2.55, 2.61, 2.67, 2.67, 2.68, 2.71, 2.76]}, "next_atom_beyond_those_A": 3.28, "Voronoi_volume_A3": 14.6, "from_the_nearest_Ir_site_A": 2.3, "Bader_charge_e": 0.24}, "host_atoms_well_off_their_sites": 2, "over_the_lowest_form_eV": {"r²SCAN": 0.4}}, {"form": "J", "Ir_atom_farthest_off_a_site": {"height_A": -0.98, "neighbours_A": {"N": [2.46, 2.63, 2.66], "Ir": [2.58, 2.58, 2.6, 2.64, 2.64, 2.65, 2.88, 2.94], "Ta": [3.01]}, "next_atom_beyond_those_A": 3.76, "Voronoi_volume_A3": 14.2, "from_the_nearest_Ir_site_A": 2.43, "Bader_charge_e": 0.14}, "host_atoms_well_off_their_sites": 3, "over_the_lowest_form_eV": {"r²SCAN": 0.79}}], "formation_energy_eV": {"r²SCAN": 0.2, "PBEsol": -0.07, "RPBE": 0.36}, "main_hops": [{"hop": 1, "between_forms": ["J", "E"], "atoms_that_move_A": [["Ir", 2.75], ["Ir", 0.81]], "Ir_at_the_top": {"height_A": -0.95, "neighbours_A": {"N": [1.96]}, "next_atom_beyond_those_A": 2.5, "Voronoi_volume_A3": 16.1, "Bader_charge_e": 0.32}, "top_over_its_two_ends_eV": {"r²SCAN": [0.85, 1.46]}, "top_over_the_lowest_form_eV": {"r²SCAN": 1.64}}, {"hop": 2, "between_forms": ["C", "E"], "atoms_that_move_A": [["Ir", 2.51]], "Ir_at_the_top": {"height_A": -1.01, "neighbours_A": {"N": [1.98]}, "next_atom_beyond_those_A": 2.46, "Voronoi_volume_A3": 16.3, "Bader_charge_e": 0.27}, "top_over_its_two_ends_eV": {"r²SCAN": [1.53, 1.47]}, "top_over_the_lowest_form_eV": {"r²SCAN": 1.65}}, {"hop": 3, "between_forms": ["J", "C"], "atoms_that_move_A": [["Ir", 2.01], ["Ir", 1.98], ["Ir", 1.94]], "Ir_at_the_top": {"height_A": -0.84, "neighbours_A": {"N": [1.92]}, "next_atom_beyond_those_A": 2.5, "Voronoi_volume_A3": 15.3, "Bader_charge_e": 0.29}, "top_over_its_two_ends_eV": {"r²SCAN": [1.15, 1.82]}, "top_over_the_lowest_form_eV": {"r²SCAN": 1.94}}], "lowest_route_along_[-101]": {"highest_hop": 3, "migration_barrier_eV": {"r²SCAN": 1.94, "PBEsol": 2.38, "RPBE": 1.71}}, "lowest_route_along_[1-21]": {"highest_hop": 3, "migration_barrier_eV": {"r²SCAN": 1.94, "PBEsol": 2.38, "RPBE": 1.71}}}], "result": {"in the perfect crystal": {"carried_in_r²SCAN_by": "the Ir vacancy", "activation_energy_eV": {"r²SCAN": 4.33, "PBEsol": 4.71, "RPBE": 4.07}}, "along [-101]": {"carried_in_r²SCAN_by": "the Ir interstitial", "activation_energy_eV": {"r²SCAN": 2.13, "PBEsol": 2.31, "RPBE": 2.07}}, "along [1-21]": {"carried_in_r²SCAN_by": "the Ir interstitial", "activation_energy_eV": {"r²SCAN": 2.13, "PBEsol": 2.31, "RPBE": 2.07}}, "easiest_direction_less_the_perfect_crystal_eV": {"r²SCAN": -2.19, "PBEsol": -2.4, "RPBE": -2.0}, "agreement": "The methods agree on the sign. In r²SCAN, PBEsol and RPBE the activation energy is lower along the interface. They span 0.40 eV, or 17% of the largest.", "log10_rates": {"about": "The common logarithm of (kT/h) exp(−E/kT), per second, with that activation energy as E. The prefactor is assumed, and entropies and correlation are left out, so it may be off by a few powers of ten.", "at_100_C": {"easiest direction": {"r²SCAN": -15.9, "PBEsol": -18.3, "RPBE": -15.1, "spread": 3.2}, "perfect crystal": {"r²SCAN": -45.6, "PBEsol": -50.7, "RPBE": -42.1, "spread": 8.6}}, "at_400_C": {"easiest direction": {"r²SCAN": -2.8, "PBEsol": -4.1, "RPBE": -2.4, "spread": 1.7}, "perfect crystal": {"r²SCAN": -19.3, "PBEsol": -22.1, "RPBE": -17.3, "spread": 4.8}}}}, "structures": {"of": "the Ir interstitial, at the interface, relaxed in r²SCAN", "cell_A": [[10.8748, 0.0, 0.0], [-5.4374, 9.4178, 0.0], [-0.4424, 0.3898, 22.8331]], "interface_at_z_A": 11.42, "symbols": "Ta Ta Ta Ta Ta Ta Ta Ta Ta Ta Ta Ta Ta N N N N N N N N N N N N N Ir Ir Ir Ir Ir Ir Ir Ir Ir Ir Ir Ir Ir Ir Ir Ir N N N N N N N N N N N N N Ta Ta Ta Ta Ta Ta Ta Ta Ta Ta Ta Ta Ta N N N N N N N N N N N N N Ta Ta Ta Ta Ta Ta Ta Ta Ta Ta Ta Ta Ta N N N N N N N N N N N N N Ir Ir Ir Ir Ir Ir Ir Ir Ir Ir Ir Ir Ir Ir Ir Ir Ir Ir Ir Ir Ir Ir Ir Ir Ir Ir Ir Ir Ir Ir Ir Ir Ir Ir Ir Ir Ir Ir Ir Ir Ir Ir Ir Ir Ir Ir Ir Ir Ir Ir Ir Ir Ir Ir Ir Ir Ir Ir Ir Ir Ir Ir Ir Ir Ir Ir Ir Ir Ir Ir Ir Ir Ir Ir Ir Ir Ir Ir", "lowest_form_A": [[4.24, 8.22, 19.28], [6.31, 6.03, 19.2], [-3.7, 8.93, 19.24], [8.37, 3.82, 19.23], [-1.63, 6.71, 19.24], [-0.82, 9.67, 19.27], [-0.36, 1.66, 19.29], [0.43, 4.55, 19.25], [1.27, 7.48, 19.29], [7.55, 0.94, 19.28], [2.52, 2.43, 19.24], [3.36, 5.34, 19.24], [5.44, 3.14, 19.21], [6.0, 7.68, 20.37], [-2.93, 5.48, 20.34], [-2.02, 8.35, 20.38], [-0.93, 3.29, 20.42], [-0.01, 6.17, 20.42], [0.79, 9.21, 20.48], [1.41, 1.15, 20.45], [2.12, 4.19, 20.41], [3.01, 7.04, 20.4], [9.27, 0.47, 20.51], [4.17, 2.06, 20.4], [5.05, 4.89, 20.34], [7.04, 2.67, 20.37], [-0.43, 0.52, 22.31], [-1.57, 2.99, 22.34], [-3.02, 5.28, 22.33], [-4.5, 7.58, 22.34], [2.23, 0.54, 22.32], [1.05, 2.86, 22.46], [-0.28, 5.34, 22.25], [-1.76, 7.7, 22.26], [5.24, 0.46, 22.2], [3.84, 2.7, 22.31], [2.41, 5.04, 22.28], [1.03, 7.58, 22.39], [7.89, 0.48, 22.34], [6.6, 2.84, 22.31], [5.12, 5.13, 22.32], [3.67, 7.46, 22.26], [5.84, 7.78, 12.42], [-2.97, 5.53, 12.35], [-2.18, 8.36, 12.4], [-0.7, 3.29, 12.37], [-0.07, 6.2, 12.28], [0.81, 9.17, 12.26], [1.29, 1.14, 12.43], [2.14, 4.05, 12.3], [2.9, 7.07, 12.32], [9.3, 0.49, 12.41], [4.24, 1.91, 12.3], [5.0, 4.79, 12.29], [7.13, 2.63, 12.23], [4.15, 8.19, 13.52], [6.24, 6.0, 13.47], [-3.75, 8.91, 13.56], [8.4, 3.81, 13.47], [-1.66, 6.7, 13.5], [-0.84, 9.62, 13.48], [-0.4, 1.68, 13.56], [0.46, 4.58, 13.47], [1.22, 7.46, 13.46], [7.54, 0.95, 13.48], [2.56, 2.39, 13.48], [3.34, 5.32, 13.44], [5.47, 3.11, 13.45], [5.86, 7.7, 15.0], [-2.91, 5.51, 14.96], [-2.07, 8.43, 14.99], [-0.82, 3.35, 14.98], [0.02, 6.25, 14.96], [0.84, 9.15, 14.95], [1.28, 1.19, 15.01], [2.12, 4.1, 14.95], [2.92, 7.0, 14.97], [9.2, 0.47, 15.01], [4.2, 1.91, 14.96], [5.03, 4.82, 14.94], [7.13, 2.62, 14.94], [4.19, 8.19, 16.39], [6.29, 6.02, 16.35], [-3.74, 8.92, 16.39], [8.38, 3.84, 16.36], [-1.65, 6.74, 16.37], [-0.82, 9.64, 16.37], [-0.4, 1.67, 16.41], [0.44, 4.57, 16.36], [1.27, 7.47, 16.37], [7.54, 0.94, 16.38], [2.53, 2.4, 16.37], [3.36, 5.3, 16.35], [5.45, 3.12, 16.34], [5.88, 7.71, 17.76], [-2.9, 5.53, 17.74], [-2.05, 8.44, 17.77], [-0.82, 3.35, 17.77], [0.02, 6.26, 17.78], [0.86, 9.16, 17.81], [1.29, 1.2, 17.78], [2.1, 4.1, 17.76], [2.93, 7.0, 17.78], [9.23, 0.46, 17.81], [4.2, 1.93, 17.76], [5.03, 4.82, 17.73], [7.12, 2.62, 17.76], [-3.99, 8.74, 1.69], [0.12, 1.7, 1.71], [-1.22, 4.1, 1.68], [-2.6, 6.42, 1.66], [-1.24, 8.76, 1.64], [2.87, 1.66, 1.71], [1.49, 4.06, 1.7], [0.11, 6.42, 1.68], [1.5, 8.76, 1.68], [5.61, 1.66, 1.66], [4.23, 4.0, 1.66], [2.84, 6.36, 1.67], [4.2, 8.74, 1.68], [8.32, 1.71, 1.68], [6.94, 4.04, 1.65], [5.54, 6.37, 1.66], [-2.58, 7.97, 3.89], [1.49, 0.91, 3.9], [0.13, 3.27, 3.89], [-1.23, 5.63, 3.9], [0.15, 7.98, 3.9], [4.22, 0.9, 3.87], [2.86, 3.24, 3.88], [1.5, 5.61, 3.91], [2.86, 7.97, 3.88], [6.94, 0.9, 3.89], [5.58, 3.25, 3.88], [4.21, 5.6, 3.88], [5.56, 7.96, 3.9], [9.65, 0.92, 3.89], [8.29, 3.27, 3.88], [6.92, 5.61, 3.88], [-1.22, 7.19, 6.11], [2.87, 0.12, 6.11], [1.5, 2.48, 6.12], [0.14, 4.84, 6.11], [1.5, 7.18, 6.12], [5.59, 0.13, 6.11], [4.22, 2.48, 6.12], [2.85, 4.83, 6.12], [4.22, 7.18, 6.1], [2.86, 9.54, 6.12], [6.94, 2.49, 6.12], [5.57, 4.82, 6.12], [-3.94, 7.18, 6.1], [0.14, 0.13, 6.1], [-1.22, 2.49, 6.12], [-2.58, 4.84, 6.12], [0.17, 6.41, 8.35], [-1.17, 8.8, 8.31], [2.86, 1.72, 8.33], [1.46, 4.07, 8.36], [2.86, 6.34, 8.34], [1.56, 8.75, 8.33], [5.59, 1.72, 8.34], [4.2, 4.02, 8.36], [5.59, 6.37, 8.33], [4.24, 8.72, 8.3], [8.28, 1.7, 8.34], [6.91, 4.05, 8.34], [-2.55, 6.44, 8.32], [-3.93, 8.78, 8.3], [0.11, 1.7, 8.31], [-1.26, 4.1, 8.35], [0.24, 8.02, 10.46], [-2.51, 8.09, 10.45], [4.23, 1.04, 10.5], [2.7, 3.32, 10.53], [4.38, 5.46, 10.52], [2.94, 7.82, 10.46], [6.99, 0.85, 10.58], [8.14, 3.25, 10.53], [5.64, 7.95, 10.46], [9.64, 0.84, 10.48], [7.06, 5.68, 10.53], [1.46, 0.95, 10.46], [-1.09, 5.77, 10.53], [-0.04, 3.26, 10.48]], "top_of_the_easiest_route_A": [[4.24, 8.22, 19.28], [6.31, 6.03, 19.2], [-3.7, 8.93, 19.24], [8.37, 3.82, 19.23], [-1.63, 6.71, 19.24], [-0.82, 9.67, 19.27], [-0.36, 1.66, 19.29], [0.43, 4.55, 19.25], [1.27, 7.48, 19.29], [7.55, 0.94, 19.28], [2.52, 2.43, 19.24], [3.36, 5.34, 19.24], [5.44, 3.14, 19.21], [6.0, 7.68, 20.37], [-2.93, 5.48, 20.34], [-2.02, 8.35, 20.38], [-0.93, 3.29, 20.42], [-0.01, 6.17, 20.42], [0.79, 9.21, 20.48], [1.41, 1.15, 20.45], [2.12, 4.19, 20.41], [3.01, 7.04, 20.4], [9.27, 0.47, 20.51], [4.17, 2.06, 20.4], [5.05, 4.89, 20.34], [7.04, 2.67, 20.37], [-0.43, 0.52, 22.31], [-1.57, 2.99, 22.34], [-3.02, 5.28, 22.33], [-4.5, 7.58, 22.34], [2.23, 0.54, 22.32], [1.05, 2.86, 22.46], [-0.28, 5.34, 22.25], [-1.76, 7.7, 22.26], [5.24, 0.46, 22.2], [3.84, 2.7, 22.31], [2.41, 5.04, 22.28], [1.03, 7.58, 22.39], [7.89, 0.48, 22.34], [6.6, 2.84, 22.31], [5.12, 5.13, 22.32], [3.67, 7.46, 22.26], [5.87, 7.68, 12.39], [-2.93, 5.54, 12.38], [-2.14, 8.37, 12.4], [-0.69, 3.32, 12.37], [0.07, 6.23, 12.37], [0.93, 9.21, 12.43], [1.32, 1.15, 12.43], [2.16, 4.05, 12.32], [2.94, 7.06, 12.33], [9.24, 0.5, 12.4], [4.18, 1.83, 12.36], [5.09, 4.85, 12.22], [7.2, 2.57, 12.34], [4.21, 8.21, 13.52], [6.29, 5.99, 13.51], [-3.75, 8.89, 13.53], [8.43, 3.84, 13.47], [-1.62, 6.72, 13.53], [-0.79, 9.6, 13.51], [-0.36, 1.67, 13.54], [0.49, 4.57, 13.5], [1.29, 7.45, 13.52], [7.57, 0.96, 13.57], [2.57, 2.4, 13.51], [3.4, 5.31, 13.44], [5.48, 3.12, 13.45], [5.88, 7.71, 15.0], [-2.88, 5.52, 14.98], [-2.05, 8.43, 15.0], [-0.8, 3.36, 14.99], [0.05, 6.26, 15.0], [0.86, 9.15, 15.02], [1.29, 1.19, 15.02], [2.14, 4.1, 14.97], [2.96, 6.99, 14.98], [9.24, 0.47, 15.02], [4.23, 1.91, 14.97], [5.04, 4.8, 14.94], [7.14, 2.64, 14.97], [4.22, 8.2, 16.39], [6.3, 6.02, 16.36], [-3.73, 8.92, 16.39], [8.4, 3.84, 16.37], [-1.63, 6.74, 16.38], [-0.8, 9.64, 16.39], [-0.38, 1.67, 16.4], [0.45, 4.57, 16.38], [1.29, 7.47, 16.4], [7.56, 0.95, 16.4], [2.54, 2.4, 16.38], [3.38, 5.3, 16.36], [5.47, 3.12, 16.35], [5.89, 7.71, 17.76], [-2.9, 5.53, 17.74], [-2.05, 8.44, 17.77], [-0.81, 3.35, 17.78], [0.04, 6.26, 17.79], [0.86, 9.16, 17.82], [1.3, 1.2, 17.78], [2.11, 4.1, 17.76], [2.95, 7.0, 17.78], [9.24, 0.46, 17.82], [4.21, 1.93, 17.77], [5.04, 4.82, 17.74], [7.13, 2.63, 17.76], [-4.01, 8.74, 1.68], [0.12, 1.7, 1.71], [-1.24, 4.1, 1.67], [-2.62, 6.42, 1.65], [-1.25, 8.76, 1.63], [2.86, 1.66, 1.7], [1.48, 4.06, 1.69], [0.1, 6.42, 1.67], [1.5, 8.76, 1.67], [5.6, 1.66, 1.65], [4.22, 4.0, 1.66], [2.84, 6.36, 1.66], [4.19, 8.73, 1.67], [8.31, 1.71, 1.67], [6.93, 4.04, 1.65], [5.53, 6.37, 1.66], [-2.6, 7.98, 3.87], [1.47, 0.91, 3.89], [0.11, 3.27, 3.87], [-1.26, 5.64, 3.87], [0.12, 7.97, 3.87], [4.21, 0.9, 3.86], [2.85, 3.24, 3.88], [1.47, 5.61, 3.88], [2.85, 7.95, 3.87], [6.91, 0.9, 3.89], [5.56, 3.25, 3.86], [4.19, 5.59, 3.88], [5.54, 7.96, 3.88], [9.63, 0.92, 3.87], [8.26, 3.27, 3.87], [6.9, 5.61, 3.87], [-1.24, 7.21, 6.09], [2.83, 0.14, 6.08], [1.46, 2.48, 6.09], [0.09, 4.83, 6.08], [1.47, 7.2, 6.08], [5.56, 0.13, 6.11], [4.19, 2.48, 6.11], [2.81, 4.83, 6.1], [4.19, 7.17, 6.08], [2.83, 9.53, 6.07], [6.91, 2.47, 6.1], [5.55, 4.82, 6.11], [-3.97, 7.19, 6.08], [0.11, 0.12, 6.07], [-1.26, 2.47, 6.08], [-2.63, 4.84, 6.1], [0.16, 6.37, 8.25], [-1.18, 8.82, 8.35], [2.79, 1.74, 8.29], [1.38, 4.06, 8.33], [2.83, 6.37, 8.31], [1.54, 8.71, 8.29], [5.57, 1.71, 8.34], [4.14, 4.06, 8.32], [5.55, 6.39, 8.29], [4.2, 8.73, 8.28], [8.25, 1.64, 8.29], [6.92, 4.07, 8.36], [-2.61, 6.5, 8.24], [-3.96, 8.78, 8.28], [0.06, 1.71, 8.29], [-1.3, 4.07, 8.3], [-2.66, 5.33, 10.45], [-2.62, 8.1, 10.46], [4.06, 1.13, 10.49], [2.6, 3.41, 10.49], [5.45, 3.3, 10.46], [4.24, 5.57, 10.47], [4.93, -2.8, 10.58], [5.97, -0.53, 10.57], [5.62, 7.92, 10.43], [8.39, -1.6, 10.47], [7.97, 2.86, 10.56], [1.4, 0.96, 10.46], [-0.14, 3.24, 10.47], [-1.3, 0.8, 10.45]]}, "run_times": ["search for forms and paths on the learned potential PET-MAD, 2 runs (183 to 185 atoms): 3,657 to 8,282 s each on 16 vCPUs (Intel Xeon).", "r²SCAN relaxations of forms, paths and saddles in the DFT code, 44 runs (183 to 185 atoms): 51 to 12,622 s each on 16 vCPUs (AMD EPYC, Intel Xeon).", "search for forms and paths on the learned potential PET-MAD, 21 runs (107 to 185 atoms): 2 to 3,804 s each on 8 vCPUs (AMD EPYC, Intel Xeon).", "r²SCAN single point, with a search for lower electronic states, in the DFT code, 28 runs (183 to 185 atoms): 1,939 to 10,809 s each on 16 vCPUs (AMD EPYC, AMD EPYC 9755, Intel Xeon, Intel Xeon 6975P-C, Intel Xeon Platinum 8259CL).", "PBEsol stresses of the perfect crystal, for its lattice, in the DFT code (1 atoms): 5 s on 16 vCPUs (AMD EPYC).", "PBEsol single point, with a search for lower electronic states, in the DFT code, 2 runs (183 to 185 atoms): 1,052 to 1,057 s each on 16 vCPUs (AMD EPYC, Intel Xeon).", "PBEsol single point, with a search for lower electronic states, in the DFT code, 3 runs (183 to 185 atoms): 38 to 45 s each on one H100.", "RPBE stresses of the perfect crystal, for its lattice, in the DFT code (1 atoms): 5 s on 16 vCPUs (AMD EPYC).", "RPBE single point, with a search for lower electronic states, in the DFT code, 2 runs (183 atoms): 48 to 51 s each on one H100.", "RPBE single point, with a search for lower electronic states, in the DFT code, 3 runs (183 to 185 atoms): 1,031 to 1,648 s each on 16 vCPUs (AMD EPYC, Intel Xeon).", "r²SCAN single point, with a search for lower electronic states, in the DFT code, 6 runs (107 to 184 atoms): 40 to 62 s each on one H200.", "PBEsol single point, with a search for lower electronic states, in the DFT code, 6 runs (107 to 184 atoms): 20 to 35 s each on one H200.", "RPBE single point, with a search for lower electronic states, in the DFT code, 6 runs (107 to 184 atoms): 21 to 34 s each on one H200.", "r²SCAN relaxations of forms, paths and saddles in the DFT code, 5 runs (107 to 109 atoms): 592 to 1,720 s each on 8 vCPUs (AMD EPYC).", "r²SCAN single point, with a search for lower electronic states, in the DFT code (109 atoms): 43 s on one H100."]}